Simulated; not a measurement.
{"formula": "Ta9Nb2", "space_group": "C2/m", "property": "Bader charges", "method": {"name": "r²SCAN, with Bader's analysis of the density", "program": "our DFT code", "known_error": "In our tests on over 100 crystals, our DFT code's and VASP's mean charges of an element differed by 0.01 e in the median, and by about 0.3 e at most, in perchlorates, where our DFT code's match a calculation with all the electrons."}, "notes": ["Sites are numbered by element in the order of the structure's list, and are given only where an element's atoms differ by 0.05 e or more.", "A Bader charge is not an oxidation state: in a salt it's usually smaller, and in an alloy it also counts how the atoms share the space.", "Our own script averages the atoms' charges, and gives any maximum of the density on a bond between two like atoms of a non-metal or metalloid to those atoms.", "Electrons between the atoms, as in an electride, count as an atom's unless the density has a maximum there.", "The values leave out spin–orbit coupling."], "values": {"mean_charges_e": {"Ta": -0.04, "Nb": 0.17}, "charges_of_unlike_sites_e": {"Ta1": -0.08, "Ta2": 0.0, "Ta3": -0.02, "Ta4": -0.07, "Ta5": -0.04}, "mean_basin_volumes_Å3": {"Ta": 18.3, "Nb": 16.8}}, "structure": {"cell": {"a": 15.508, "b": 4.674, "c": 5.477, "beta": 90.05}, "sites": [["Ta", "2a", 0, 0, 0], ["Ta", "4i", 0.0914, 0, 0.4562], ["Ta", "4i", 0.1825, 0, 0.911], ["Ta", "4i", 0.2745, 0, 0.3683], ["Ta", "4i", 0.4556, 0, 0.2695], ["Nb", "4i", 0.3636, 0, 0.8187]], "relaxed_in": "r²SCAN", "starting_structure": "a guess, made by putting other elements into another crystal's structure, and relaxing or resizing it with learned potentials"}, "ground_state": {"method": "r²SCAN", "program": "our DFT code", "energy_above_hull_meV_per_atom": 9, "magnetic_order": "none"}, "run_times": {"this_property": ["Our DFT code, r²SCAN single point with Bader charges (11 atoms, 480 k-points): 33 s on 16 vCPUs (AMD EPYC)."]}}